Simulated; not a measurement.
{"title": "Cd dissolved in Ti₂AlC", "series": ["Cd in conducting carbides, between the sites", "Cd in conducting carbides, on a metal's site", "Cd in conducting carbides, on a non-metal's site", "Guests in Ti₂AlC, between the sites", "Guests in Ti₂AlC, on the Al site", "Guests in Ti₂AlC, on the C site", "Guests in Ti₂AlC, on the Ti site"], "method": "Plane-wave PAW DFT in our DFT code, in a neutral periodic cell of the ideal crystal, of fixed size, at 0 K, with no zero-point energy or spin–orbit coupling. The learned potential PET-OMat-S 1.0 proposed starting structures, and gives none of the values. r²SCAN relaxed them with quicker settings: a 2×2×2 k-mesh, a smearing of 0.2 eV, coarser grids, larger cores for a host's late metals, and plane waves that fade out around 390 eV. r²SCAN's energies are single points at those structures, on a 6×6×5 mesh (interpolated from a coarser one) with that cutoff at 390 eV and a search for lower electronic and magnetic states, and are extrapolated from a smearing of 0.1 eV to none. PBEsol, RPBE and optB86b-vdW gave single points on the coarse mesh, with spin only where r²SCAN has moments and with those structures stretched to each one's own lattice, and take r²SCAN's correction for the mesh.", "definitions": "A solution energy is that of putting one guest atom in the crystal, and is positive where that costs energy. The guest comes from hexagonal close-packed Cd. A removed host atom joins its own pure element (hexagonal close-packed Ti; face-centred cubic Al; diamond), so energies for different sites aren't for one equilibrium. A relaxation volume is by how much the defect would swell the crystal at a fixed shape (which the bulk modulus also assumes), from the cell's pressure. The strain energy is roughly what that swelling would take off the solution energy, and hasn't been taken off.", "known_errors": "These solution energies haven't been checked against measurements. In tests, a final mesh 1.6 times as dense moved 9 solution energies by 0.03 eV on average (0.9% of their size, and 0.06 eV at most). Cells of twice the size moved 15 solution energies by 0.05 eV on average (1.4% of their size, and 0.19 eV at most). VASP in our DFT code's place moved 9 solution energies by 0.01 eV on average (0.3% of their size, and 0.03 eV at most).", "host": {"name": "Ti₂AlC", "structure": "layered MAX phase", "space_group": "P6_3/mmc (194)", "r²SCAN lattice constants, Å": [3.055, 3.055, 13.717], "r²SCAN bulk modulus, GPa": 147, "supercell": "128 sites, at least 12.22 Å from their images", "formation energy, eV per atom": {"r²SCAN": -0.83, "PBEsol": -0.77, "RPBE": -0.74, "optB86b-vdW": -0.77}, "r²SCAN mean Bader charges, e": {"Ti": 1.45, "Al": -0.82, "C": -2.07}}, "sites": {"on the Ti site": {"solution energy, eV": {"against pure Ti": {"r²SCAN": 3.64, "PBEsol": 3.62, "RPBE": 3.57, "optB86b-vdW": 3.55}}, "agreement": "r²SCAN, PBEsol, RPBE and optB86b-vdW put it from 3.55 to 3.64 eV, a spread of 2% of r²SCAN's value.", "in r²SCAN": {"guest's nearest atoms' distances, Å": {"C": [2.44, 2.44, 2.45], "Al": [2.79, 2.79, 2.79], "Ti": [3.08, 3.08, 3.09, 3.09, 3.09, 3.09, 3.17, 3.17, 3.17]}, "guest's Bader charge, e": -0.06, "guest's Bader volume, Å³": 19.1, "guest's moment, μB": 0.0, "relaxation volume, Å³": 4.8, "those distances in the perfect crystal, Å": {"C": [2.1, 2.1, 2.1]}, "guest's distance from the site, Å": 0.38, "largest move of a host atom, Å": 0.23, "strain energy of the fixed cell, eV": 0.01, "atoms around the guest (x y z from it, Å)": "C -1.60 -0.92 1.60; C 1.60 -0.92 1.60; C 0.00 1.85 1.61; Al 1.72 1.00 -1.96; Al -1.72 1.00 -1.96; Al 0.00 -1.99 -1.96; Ti -1.54 -2.64 0.39; Ti 1.54 -2.64 0.39; Ti -3.06 -0.01 0.39; Ti 3.07 -0.01 0.39; Ti -1.52 2.66 0.39; Ti 1.52 2.66 0.39; Ti 0.00 -1.73 2.66; Ti -1.50 0.87 2.66; Ti 1.50 0.87 2.66"}}, "on the Al site": {"solution energy, eV": {"against pure Al": {"r²SCAN": 0.91, "PBEsol": 0.83, "RPBE": 0.93, "optB86b-vdW": 0.88}}, "agreement": "r²SCAN, PBEsol, RPBE and optB86b-vdW put it from 0.83 to 0.93 eV, a spread of 11% of r²SCAN's value.", "in r²SCAN": {"guest's nearest atoms' distances, Å": {"Ti": [2.91, 2.91, 2.91, 2.91, 2.92, 2.92], "Al": [3.07, 3.07, 3.08, 3.08, 3.08, 3.08]}, "guest's Bader charge, e": -1.07, "guest's Bader volume, Å³": 24.8, "guest's moment, μB": 0.0, "relaxation volume, Å³": 4.5, "those distances in the perfect crystal, Å": {"Ti": [2.89, 2.89, 2.89, 2.89, 2.89, 2.89], "Al": [3.05, 3.05, 3.05, 3.05, 3.05, 3.05]}, "guest's distance from the site, Å": 0.0, "largest move of a host atom, Å": 0.03, "strain energy of the fixed cell, eV": 0.01, "atoms around the guest (x y z from it, Å)": "Ti 1.54 -0.88 -2.31; Ti -1.54 -0.88 2.31; Ti -1.54 -0.88 -2.31; Ti 1.54 -0.88 2.31; Ti 0.00 1.78 2.31; Ti 0.00 1.78 -2.31; Al -3.07 0.00 0.00; Al 3.07 0.00 0.00; Al -1.54 -2.67 0.00; Al 1.54 -2.67 0.00; Al -1.54 2.67 0.00; Al 1.54 2.67 0.00"}}, "on the C site": {"solution energy, eV": {"against pure C": {"r²SCAN": 8.29, "PBEsol": 7.84, "RPBE": 7.83, "optB86b-vdW": 7.76}}, "agreement": "r²SCAN, PBEsol, RPBE and optB86b-vdW put it from 7.76 to 8.29 eV, a spread of 6% of r²SCAN's value.", "in r²SCAN": {"guest's nearest atoms' distances, Å": {"Ti": [2.47, 2.48, 2.48, 2.48, 2.48, 2.48], "C": [3.07, 3.07, 3.07, 3.07, 3.07, 3.07]}, "guest's Bader charge, e": -0.87, "guest's Bader volume, Å³": 20.0, "guest's moment, μB": 0.0, "relaxation volume, Å³": 21.7, "those distances in the perfect crystal, Å": {"Ti": [2.1, 2.1, 2.1, 2.1, 2.1, 2.1]}, "guest's distance from the site, Å": 0.0, "largest move of a host atom, Å": 0.37, "strain energy of the fixed cell, eV": 0.12, "atoms around the guest (x y z from it, Å)": "Ti 0.00 2.08 1.34; Ti 1.80 -1.04 1.34; Ti -1.80 -1.04 1.34; Ti 0.00 -2.08 -1.35; Ti 1.80 1.04 -1.35; Ti -1.80 1.04 -1.35; C -1.54 -2.66 0.00; C 1.54 -2.66 0.00; C -1.54 2.66 0.00; C 1.54 2.66 0.00; C -3.07 0.00 0.00; C 3.07 0.00 0.00"}}, "added, as an interstitial": {"solution energy, eV": {"r²SCAN": 1.55, "PBEsol": 1.52, "RPBE": 1.62, "optB86b-vdW": 1.5}, "agreement": "r²SCAN, PBEsol, RPBE and optB86b-vdW put it from 1.50 to 1.62 eV, a spread of 8% of r²SCAN's value.", "in r²SCAN": {"form": "The guest is on a site of Al, 0.13 Å from its centre. Empty or shared sites: Al (3.1 Å from the guest), Al (3.2 Å from the guest), Al (5.4 Å from the guest). An atom of Al (2.8 Å from the guest) lies off the sites, 2.4 Å from an atom of Al. An atom of Al (3.6 Å from the guest) lies off the sites, 2.41 Å from an atom of Al. An atom of Al (3.6 Å from the guest) lies off the sites, 2.4 Å from an atom of Al. An atom of Al (6.0 Å from the guest) lies off the sites, 2.41 Å from an atom of Al.", "guest's nearest atoms' distances, Å": {"Al": [2.84, 2.97, 2.99, 3.01, 3.31, 3.61, 3.65], "Ti": [2.85, 2.86, 2.92, 2.92, 2.94, 2.94]}, "guest's moment, μB": 0.0, "relaxation volume, Å³": 16.4, "atoms around the guest (x y z from it, Å)": "Al -0.86 2.71 0.00; Ti -0.04 -1.68 -2.31; Ti -0.05 -1.68 2.31; Ti 1.48 1.02 2.30; Ti 1.49 1.02 -2.30; Ti -1.58 1.00 -2.27; Ti -1.58 1.00 2.27; Al 1.52 -2.55 0.00; Al -1.62 -2.51 0.00; Al 3.01 0.12 0.00; Al 1.74 2.81 0.00", "strain energy of the fixed cell, eV": 0.07}}}, "run_times": ["r²SCAN relaxation of the perfect supercell, in our DFT code (128 atoms): 74 s on 16 vCPUs (AMD EPYC).", "r²SCAN single points at the full cutoff, on the fine mesh with a search for lower electronic states, and on the coarse mesh, in our DFT code (128 atoms): 352 s on 32 vCPUs (AMD EPYC).", "single points in PBEsol, RPBE, optB86b-vdW, in our DFT code (128 atoms): 175 s on 8 vCPUs (AMD EPYC).", "relaxations of a reference crystal or molecule in each functional, in our DFT code, 10 runs (1 to 8 atoms): 4 to 49 s each on 8 vCPUs (AMD EPYC, AMD EPYC 9755, Intel Xeon, Intel Xeon 6975P-C).", "a search for single sites' forms with the learned potential PET-OMat-S 1.0, which only proposes structures, 3 runs (128 atoms): 48 to 116 s each on 4 vCPUs (AMD EPYC, Intel Xeon).", "r²SCAN relaxations of one site, in our DFT code, 3 runs (128 atoms): 113 to 133 s each on 8 vCPUs (AMD EPYC 9755).", "r²SCAN single points at the full cutoff, on the fine mesh with a search for lower electronic states, and on the coarse mesh, in our DFT code, 9 runs (128 to 129 atoms): 31 to 51 s each on one H100.", "single points in PBEsol, RPBE, optB86b-vdW, in our DFT code, 4 runs (128 to 129 atoms): 10 to 52 s each on one H100.", "a search for forms and paths with the learned potential PET-OMat-S 1.0, which only proposes structures (129 atoms): 1,452 s on 8 vCPUs (Intel Xeon).", "a stretch of the search for the lowest path, which is many r²SCAN relaxations and elastic bands, in our DFT code (129 atoms): 857 s on one H100."]}